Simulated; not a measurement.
{"reaction": "Ru(Me-amd)2(CO)2 + BCl3 → Ru(Me-amd)Cl(CO)2 + BCl2N(C(CH3)(NCH3))(CH3)", "what": "Exchange of ligands in the gas: Me-amd on Ru changes places with Cl on the B of BCl3.", "abbreviations": {"Me-amd": "N,N'-dimethylacetamidinate, C4H9N2"}, "about": "One reaction of two uncharged molecules in the gas. The first is a precursor for atomic layer or chemical vapour deposition, a fragment of one or the product of its earlier exchanges, and the other a co-reactant, etchant, by-product or radical that it may meet. Such reactions run where doses overlap, and are only analogues of those on a surface. The reaction was listed by rule, so the same pair may react faster in another way, and its molecules may never have been made. Each is taken as a monomer, though some, such as BH3 and many of Al's, dimerise. Formulas show which atoms are joined, and no multiple bonds.", "method": {"program": "PySCF 2.15.1, in Gaussian basis sets with density fitting. Elements beyond Kr have scalar-relativistic core potentials, and lighter ones no relativity.", "search": "The learned potential OrbMol-v2 searched each molecule's shapes, conformers and spins. It sought the path from random guesses with the bonds half made, and by drawing the free molecules together, and followed each saddle down on both sides. Isomers of one complex are taken to interconvert freely.", "structures": "The lowest few forms of each molecule and the lowest path's saddles were relaxed in ωB97X-D3(BJ), in def2-TZVP with def2-SVP on C and H. So were that path's intermediates, and the reactants' complex and the deepest one where the potential binds them by over 34 kJ/mol, in one whole spin. That functional also gave the harmonic vibrations (by finite differences), the dipoles, the Mayer bond orders and the Hirshfeld charges, whose free atoms are spherical, spin-restricted Hartree–Fock ones. A structure that is marked as repeated is ωB97X-V's instead, as are its vibrations.", "energies": "Single points on those structures in def2-TZVPD, with no counterpoise correction. ωB97M-V is the main method, and each molecule has the spin that is lowest in it. Open shells are unrestricted, and so is a singlet saddle, pair's complex or molecule with a partly filled d shell, where ωB97X-D3(BJ) finds that lower. Those states were tested for stability only in that functional, from which the others start. The d⁰ molecules of Cr, Ru and Os were tested too, unless a doubt says otherwise, but are taken as open shells only where all four functionals prefer that by 8 kJ/mol or more, since exact exchange favours it. Other singlet molecules are restricted and untested. r²SCAN has no exact exchange, and usually puts barriers too low. Spin–orbit coupling is left out, but for the levels of free O, OH and halogen atoms, which are from separate first-order PBE0 runs in our DFT code.", "thermal_terms": "Ideal gases at 1 bar, of rigid rotors with unscaled harmonic vibrations, each in one conformer. The entropy of modes under about 100 cm⁻¹ is damped by Grimme's formula. All the methods share these terms.", "rates": "Transition-state theory from the free reactants over each saddle, with Eckart's tunnelling. That is in series with their meeting, as hard spheres 5 Å across, and with the products' parting, by detailed balance with such a meeting (or for a single product, with its falling apart at kT/h). They're forward rates, in the limit of high pressure, with any complex in a steady state. An error of 10 kJ/mol changes one eightfold at 300 °C. The shared entropies' error can be tenfold too, and isn't in the spread."}, "known_errors": ["Against measurements on small molecules, ωB97M-V missed three of our five marks. Its reaction enthalpies are off by 7 kJ/mol on average (8%) in 27 cases with no transition metal, which passed, and by 20 (24%) in 14 with one, which missed. Its 16 rates of abstraction are off threefold on average, which passed. Its 12 other rates are off twentyfold, and their changes between like cases by 106%, which missed. The worst are its only two of transition metals: Ti(NMe2)4 with NH3 is ten million times too slow, for no known reason, and Fe(CO)4 with H2, which changes spin, 20,000 times too fast. Its 20 activation energies are off by 7 kJ/mol (42%), which missed. In that order CCSD(T), which lacks that Ti case, is off by 6%, 16%, elevenfold, eightfold and 21%. Four more cases have no calculated rate. Nearly all the rates are of silanes and germanes, and none is of Mo, W, Ru, Rh or Ir, nor of an exchange between centres, a silylation, an addition to an oxo or a transfer of O.", "In 47 random cases with a rate, most of them small, a separate search from other random starts gave one over ten times higher in 1 (2%), by 300,000 times, and over ten times lower in 2.", "DFT refines only the potential's lowest saddle for a stage, unless that fails. "], "molecules": {"Ru(Me-amd)2(CO)2": {"spin": "singlet", "reacting_bonds": ["Ru–N 2.09 Å, order 0.52; summed over that group's 2 donor atoms, 1.02"], "charges_e": ["Ru +0.42"], "dipole_D": 4.55, "symmetry_number": 2}, "BCl3": {"spin": "singlet", "reacting_bonds": ["B–Cl 1.74 Å, order 1.33"], "charges_e": ["B +0.16"], "dipole_D": 0.0, "symmetry_number": 6}, "Ru(Me-amd)Cl(CO)2": {"repeated": "So it was repeated in ωB97X-V, which gave any structure and vibrations here. ", "spin": "singlet", "reacting_bonds": ["Ru–Cl 2.33 Å, order 0.89"], "charges_e": ["Ru +0.43"], "dipole_D": 6.69, "symmetry_number": 1}, "BCl2N(C(CH3)(NCH3))(CH3)": {"spin": "singlet", "reacting_bonds": ["B–N 1.57 Å, order 0.83; summed over that group's 2 donor atoms, 1.65"], "charges_e": ["B +0.12"], "dipole_D": 6.66, "symmetry_number": 2}}, "reaction_enthalpy_at_298_K_kJ_mol": {"ωB97M-V": -27.1, "PW6B95-D3(BJ)": -31.9, "PBE0-D3(BJ)": -34.8, "r²SCAN-D4": -24.4, "range": "10.4 kJ/mol, 35% of their mean size", "signs": "agree"}, "of_which_zero_point_kJ_mol": 1.9, "reaction_entropy_at_298_K_J_mol_K": 29.7, "ωB97M-V_reaction_free_energy_at_1_bar_kJ_mol": {"100 °C": -38.5, "200 °C": -42.0, "300 °C": -45.5, "400 °C": -49.1}, "paths": [{"whole_spin": "singlet", "tries": 224, "path": "The lowest found. A lower one may exist.", "stages": [{"saddle_between": "the reactants' complex and an intermediate with both the old and the new bonds, by descents on the potential, whose saddle is like this one", "imaginary_mode_cm-1": "135i", "enthalpy_over_the_free_reactants_at_298_K_kJ_mol": {"ωB97M-V": -79.1, "PW6B95-D3(BJ)": -61.4, "PBE0-D3(BJ)": -62.6, "r²SCAN-D4": -55.8, "range": "23.3 kJ/mol, 36% of their mean size", "signs": "agree"}, "of_which_zero_point_kJ_mol": 10.0, "entropy_at_298_K_J_mol_K": -218.9, "parting": ["Ru–N 2.13 Å, order 0.36; summed over that group's 2 donor atoms, 0.46", "B–Cl 1.90 Å, order 0.96"], "forming": ["Ru–Cl 2.99 Å, order 0.25", "B–N 1.54 Å, order 0.89"], "charge_on_the_first_reactants_atoms_e": 0.42, "structure_Å": "Ru 0.00 0.00 0.00; C -1.51 1.82 2.20; H -1.45 2.49 1.33; H -2.56 1.56 2.38; H -1.11 2.33 3.08; N -0.76 0.61 1.89; C -0.52 -0.27 2.79; C -0.85 -0.10 4.25; H -0.29 0.73 4.69; H -0.64 -1.03 4.80; H -1.93 0.12 4.35; N 0.07 -1.44 2.31; C 1.32 -1.82 2.98; H 1.16 -2.25 3.98; H 1.82 -2.59 2.37; H 1.99 -0.95 3.06; C -3.20 -0.54 -1.00; H -3.97 -0.28 -0.25; H -3.60 -0.37 -2.01; H -2.98 -1.60 -0.88; N -1.98 0.21 -0.77; C -1.72 1.41 -1.22; C -2.63 2.27 -2.06; H -2.52 3.33 -1.78; H -2.36 2.16 -3.13; H -3.67 1.97 -1.94; N -0.49 1.78 -0.82; C 0.33 2.76 -1.48; H -0.26 3.64 -1.79; H 1.11 3.11 -0.80; H 0.83 2.35 -2.39; C 1.75 0.38 0.55; O 2.81 0.68 0.87; C 0.59 -0.65 -1.67; O 0.93 -1.03 -2.69; Cl -2.65 -2.03 2.02; B -0.87 -2.57 1.88; Cl -0.50 -2.94 0.06; Cl -0.63 -4.12 2.85"}, {"imaginary_mode_cm-1": "131i", "enthalpy_over_the_free_reactants_at_298_K_kJ_mol": {"ωB97M-V": -40.7, "PW6B95-D3(BJ)": -28.6, "PBE0-D3(BJ)": -25.3, "r²SCAN-D4": -25.2, "range": "15.5 kJ/mol, 52% of their mean size", "signs": "agree"}, "of_which_zero_point_kJ_mol": 9.5, "entropy_at_298_K_J_mol_K": -214.8, "parting": ["Ru–N 2.28 Å, order 0.23", "B–Cl 3.86 Å, order 0.00"], "forming": ["Ru–Cl 2.36 Å, order 0.92", "B–N 1.47 Å, order 1.05; summed over that group's 2 donor atoms, 1.28"], "charge_on_the_first_reactants_atoms_e": 0.33, "structure_Å": "Ru 0.00 0.00 0.00; C -0.12 -0.91 3.20; H -0.81 -1.52 3.80; H -0.36 0.14 3.39; H 0.91 -1.10 3.54; N -0.27 -1.15 1.78; C 0.12 -2.26 1.19; C 0.54 -3.51 1.92; H 0.01 -3.61 2.88; H 1.62 -3.48 2.13; H 0.35 -4.41 1.32; N 0.17 -2.10 -0.13; C 0.84 -3.01 -1.02; H 1.94 -2.97 -0.93; H 0.60 -2.75 -2.06; H 0.52 -4.06 -0.87; C -3.05 -3.00 1.31; H -2.83 -2.83 2.37; H -2.30 -3.69 0.90; H -4.05 -3.45 1.22; N -2.97 -1.72 0.62; C -2.52 -1.50 -0.63; C -2.66 -2.51 -1.72; H -3.62 -2.33 -2.24; H -1.85 -2.41 -2.45; H -2.68 -3.53 -1.33; N -2.12 -0.25 -0.77; C -2.34 0.38 -2.07; H -1.76 -0.09 -2.88; H -3.41 0.35 -2.34; H -2.04 1.43 -1.99; C 1.73 0.26 0.59; O 2.79 0.43 0.97; C 0.50 0.66 -1.68; O 0.89 1.05 -2.68; Cl -0.63 2.13 0.80; B -3.48 -0.44 1.14; Cl -3.19 0.04 2.79; Cl -4.86 0.34 0.33"}], "lowest_complexes_found": [{"what": "an intermediate with both the old and the new bonds", "enthalpy_over_the_free_reactants_at_298_K_kJ_mol": {"ωB97M-V": -140.1, "PW6B95-D3(BJ)": -124.6, "PBE0-D3(BJ)": -126.7, "r²SCAN-D4": -114.5, "range": "25.6 kJ/mol, 20% of their mean size", "signs": "agree"}, "entropy_at_298_K_J_mol_K": -214.0, "parting": ["Ru–N 2.15 Å, order 0.40", "B–Cl 1.96 Å, order 0.79"], "forming": ["Ru–Cl 2.41 Å, order 0.61", "B–N 1.51 Å, order 1.00"], "charge_on_the_first_reactants_atoms_e": 0.32}, {"what": "the reactants' complex", "enthalpy_over_the_free_reactants_at_298_K_kJ_mol": {"ωB97M-V": -129.7, "PW6B95-D3(BJ)": -112.6, "PBE0-D3(BJ)": -114.3, "r²SCAN-D4": -101.9, "range": "27.8 kJ/mol, 24% of their mean size", "signs": "agree"}, "entropy_at_298_K_J_mol_K": -208.2, "parting": ["Ru–N 2.08 Å, order 0.46; summed over that group's 2 donor atoms, 0.74", "B–Cl 1.84 Å, order 1.12"], "forming": ["Ru–Cl 3.64 Å, order 0.03", "B–N 1.58 Å, order 0.83"], "charge_on_the_first_reactants_atoms_e": 0.42}]}], "rates": {"°C": [100, 200, 300, 400], "log10_rate_constant_cm3_per_molecule_and_s": {"ωB97M-V": [-11.9, -12.8, -13.3, -13.6], "PW6B95-D3(BJ)": [-13.5, -14.1, -14.4, -14.6], "PBE0-D3(BJ)": [-14.0, -14.5, -14.7, -14.8], "r²SCAN-D4": [-14.0, -14.5, -14.7, -14.8], "range": [2.1, 1.7, 1.4, 1.2]}, "ωB97M-V_log10_chance_per_collision": [-2.2, -3.2, -3.8, -4.1], "ωB97M-V_limited_at_300_°C_by": "a saddle", "ωB97M-V_tunnelling_factor_at_the_highest_saddle": [1.0, 1.0, 1.0, 1.0]}, "doubts": ["Some of these results are doubtful; see the notes after them."], "notes_on_the_results": {"doubts": ["Its highest saddle lies below the free reactants in electronic energy, where transition-state theory overstates the rate. No barrier was sought on the way into the complex before it."]}, "run_times": ["search over shapes, conformers and spins, with the learned potential OrbMol-v2 (35 atoms): 506 s on 16 vCPUs (AMD EPYC).", "ωB97X-D3(BJ) relaxations and vibrations, and single points in four functionals, in PySCF (35 atoms): 7,007 s on 32 vCPUs (AMD EPYC).", "search over shapes, conformers and spins, with the learned potential OrbMol-v2, 3 runs (4 to 21 atoms): 11 to 116 s each on 4 vCPUs (AMD EPYC).", "ωB97X-D3(BJ) relaxations and vibrations, and single points in four functionals, in PySCF (4 atoms): 66 s on 4 vCPUs (AMD EPYC).", "ωB97X-D3(BJ) relaxations and vibrations, and single points in four functionals, in PySCF (21 atoms): 5,873 s on 16 vCPUs (AMD EPYC).", "ωB97X-D3(BJ) relaxations and vibrations, and single points in four functionals, in PySCF (18 atoms): 1,219 s on 8 vCPUs (Intel Xeon).", "search for a reaction's path, with the learned potential OrbMol-v2, 2 runs (39 atoms): 2,386 to 4,522 s each on 16 vCPUs (AMD EPYC, Intel Xeon).", "ωB97X-D3(BJ) saddle search and vibrations, and single points in four functionals, in PySCF, 2 runs (39 atoms): 15,177 to 21,006 s each on 32 vCPUs (AMD EPYC).", "ωB97X-D3(BJ) relaxation of a complex, its vibrations, and single points in four functionals, in PySCF, 2 runs (39 atoms): 16,076 to 17,277 s each on 32 vCPUs (AMD EPYC, Intel Xeon).", "ωB97X-V relaxations and vibrations, and single points in four functionals, in PySCF (21 atoms): 3,199 s on 32 vCPUs (AMD EPYC)."]}